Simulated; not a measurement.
{"material": "I-42d CuGaTe₂(110) on Cmc2₁ BaZnF₄(010)", "family": "junctions of semiconductors and insulators", "design": {"substrate": "BaZnF4", "film": "CuGaTe2", "fit": 1}, "method": "One abrupt interface between two stoichiometric slabs in vacuum, at 0 K, with the film strained to the substrate. Indices are on the axes of each space group's standard setting. Each crystal was relaxed beforehand in r²SCAN+rVV10 in VASP. The learned potential PET-MAD ranked its faces and endings, and with D3 chose the arrangement, and but for magnetic metals and some other magnets set the film's thinning and inner displacements and each slab's far face, which DFT holds as they are. r²SCAN+rVV10 in our DFT code (PAW, 480 eV, dipole correction) relaxed up to 6 Å on each side of the interface, and the same atoms of each slab alone, for up to three pairs of endings. The values are those of the pair with the highest work of separation less the cost of its two cuts, which is the potential's less what the bare slabs gain in DFT. Band edges are those of the unstrained bulk crystals in HSE06, plus any spin–orbit shift from r²SCAN in VASP, lined up by the atoms' potentials in each slab's middle, and followed to the interface along any field there.", "check_against_measurements": {"summary": "The valence offsets were compared with published measurements on 103 pairs, whatever face was measured, and the conduction offsets on 40, many of them derived from measured gaps. They were 0.91 and 0.93 eV off (root mean square). Half of the valence offsets were within 0.38 eV, but 19 missed by over 1 eV, and the worst by 3.9 eV. Sorted afterwards, those with a face that is said to be made neutral by a partly filled plane, or with a warning of a field, did no better than predicting no change, and those with a gap of over 6 eV were about 1.2 eV off. The work and the dipole are unchecked. About a fifth of the library was added after this comparison: most of its magnets, ordered alloys and semimetals, every crystal of over 24 atoms, and those with Pr, Nd or a noble gas.", "properties": {"valence offset": {"bar": "missed, with a mean error in a change of 0.92 eV, against a bar of 0.35 and 1.76 for predicting no change", "least_change_taken_as_resolved": "0.95 eV"}, "conduction offset": {"bar": "missed, with a mean error in a change of 0.70 eV, against a bar of 0.35 and 1.42 for predicting no change", "least_change_taken_as_resolved": "0.95 eV"}}}, "known_limit": "Our DFT code often warns that a k-mesh, which is shifted off Γ, lacks the crystal's symmetry. For 107 bulk crystals with that warning, the HSE06 gaps were within 0.1 eV of VASP's. Its effect on the slabs is untested.", "warnings": ["Nothing tests how far the two crystals would react in time, or whether this interface could be grown. Other faces, endings or oxygen contents can give very different values."], "substrate": {"formula": "BaZnF4", "space_group": "Cmc2_1", "lattice_lengths_A": [4.213, 14.326, 5.765], "face": "(010)", "cells_in_the_ending": 1, "outer_planes_before_relaxing": "F, F at 0.4 Å, Ba at 0.8 Å, ZnF at 1.7 Å", "on_the_relaxed_bare_face": "each element's outermost atom lies at a depth of 0.0 Å for F, 0.9 Å for Ba and 1.4 Å for Zn", "hse06_gap_eV": 7.17, "r2scan_rvv10_gap_without_spin_orbit_coupling_eV": 5.39, "spin_orbit_coupling_included": true, "bare_ionisation_energy_eV": 9.11, "bare_electron_affinity_eV": 1.94}, "film": {"formula": "CuGaTe2", "space_group": "I-42d", "lattice_lengths_A": [6.003, 6.003, 11.971], "face": "(110)", "cells_in_the_ending": 1, "outer_planes_before_relaxing": "CuGaTe₂, CuGaTe₂ at 2.2 Å", "on_the_relaxed_bare_face": "each element's outermost atom lies at a depth of 0.0 Å for Te, 1.0 Å for Ga and 1.0 Å for Cu", "note": "The lattice lengths are the unstrained crystal's, and the bare levels the strained film's.", "hse06_gap_eV": 1.2, "r2scan_rvv10_gap_without_spin_orbit_coupling_eV": 0.78, "spin_orbit_coupling_included": true, "bare_ionisation_energy_eV": 4.95, "bare_electron_affinity_eV": 3.76}, "fit": "1 cell of CuGaTe₂(110) on 2 of BaZnF₄(010), with [1-1-1] along [10-1], in 48.6 Å² and 116 atoms; the film is strained by −0.8% and −3.7% in the plane and +2.2% along its normal", "values": {"valence_offset_eV": 5.06, "conduction_offset_eV": -0.91, "work_of_separation_J_per_m2": 0.44, "shortest_distance_across_A": 2.07, "interface_dipole_eV": 0.9, "alignment": "straddling (type I), with the lower conduction edge in CuGaTe₂ and the higher valence edge in CuGaTe₂"}, "standard_errors": {}, "definitions": {"valence_offset_eV": "The film's valence edge less the substrate's.", "conduction_offset_eV": "The film's conduction edge less the substrate's.", "work_of_separation_J_per_m2": "The energy to part the interface into two relaxed slabs, with the film still strained.", "shortest_distance_across_A": "The shortest distance between an atom of the substrate and one of the film.", "interface_dipole_eV": "How far joining raises the film's levels against the substrate's, from where a common vacuum level puts them."}, "search": ["the learned potential PET-MAD, with D3's dispersion, relaxed 32 placings, and has a work of separation of 0.50 J/m² for this one", "BaZnF₄ ends, before relaxing and in one cell of its face, in F, F at 0.4 Å, Ba at 0.8 Å, ZnF at 1.7 Å", "CuGaTe₂ ends, before relaxing and in one cell of its face, in CuGaTe₂, CuGaTe₂ at 2.2 Å"], "other_endings": [], "bonding": "shortest distance across 2.07 Å (Ga–F, the film's atom first); contacts within 1.17 times their covalent radii and 0.7 Å of both atoms' shortest: Ga–F 2.1 per nm² at 2.07 Å, Te–Ba 4.1 per nm² at 3.55–3.61 Å", "structure": {"cell_A": [[4.213, 5.765, 0.0], [-4.213, 5.765, 0.0], [0.0, 0.0, 57.6]], "symbols": "F F Ba Zn F F F F Zn Ba F F F F Ba Zn F F F F Zn Ba F F F F Ba Zn F F F F Zn Ba F F F F Ba Zn F F F F Zn Ba F F F F Ba Zn F F F F Zn Ba F F F F Ba Zn F F F F Zn Ba F F Te Cu Ga Te Te Cu Ga Te Te Cu Ga Te Te Cu Ga Te Te Cu Ga Te Te Cu Ga Te Te Cu Ga Te Te Cu Ga Te Te Cu Ga Te Te Cu Ga Te Te Cu Ga Te", "substrate_atoms": 72, "positions_from_the_learned_potential_A": [[2.1, 4.34, 6.75], [-2.11, 7.29, 7.18], [-0.0, 8.71, 7.69], [2.11, 5.64, 8.19], [0.0, 11.36, 8.44], [2.11, 3.82, 9.27], [-2.11, 6.63, 9.94], [0.0, 8.41, 10.68], [-2.11, 8.44, 10.87], [-0.0, 11.52, 11.65], [2.11, 4.24, 12.04], [-2.11, 7.24, 12.45], [0.0, 4.36, 13.87], [-0.0, 7.12, 14.28], [-2.11, 8.64, 14.67], [-0.0, 11.32, 15.46], [2.11, 5.52, 15.63], [-0.0, 9.46, 16.34], [0.0, 0.81, 17.14], [-2.11, 8.4, 17.85], [0.0, 2.67, 18.02], [2.11, 5.75, 18.82], [-0.0, 10.0, 19.21], [-0.0, 7.24, 19.61], [2.11, 4.36, 21.04], [-2.11, 7.12, 21.44], [-0.01, 8.64, 21.78], [2.12, 5.56, 22.62], [-0.02, 11.28, 22.86], [2.07, 3.73, 23.54], [-2.15, 6.68, 24.24], [-0.04, 2.71, 25.18], [-2.04, 8.48, 25.27], [-0.04, 5.64, 25.7], [2.18, 4.43, 26.17], [-1.99, 7.2, 26.78], [-2.11, 4.34, 6.75], [2.11, 7.29, 7.18], [-0.0, 2.94, 7.69], [-2.11, 5.64, 8.19], [0.0, 5.59, 8.44], [-2.11, 3.82, 9.27], [2.11, 6.63, 9.94], [0.0, 2.65, 10.68], [2.11, 8.44, 10.87], [-0.0, 5.75, 11.65], [-2.11, 4.24, 12.04], [2.11, 7.24, 12.45], [0.0, 10.12, 13.87], [-0.0, 1.35, 14.28], [2.11, 8.64, 14.67], [-0.0, 5.56, 15.46], [-2.11, 5.52, 15.63], [-0.0, 3.7, 16.34], [0.0, 6.58, 17.14], [2.11, 8.4, 17.85], [0.0, 8.44, 18.02], [-2.11, 5.75, 18.82], [-0.0, 4.24, 19.21], [-0.0, 1.48, 19.61], [-2.11, 4.36, 21.04], [2.11, 7.12, 21.44], [0.0, 2.9, 21.75], [-2.13, 5.57, 22.6], [0.02, 5.58, 22.85], [-2.05, 3.75, 23.51], [2.15, 6.66, 24.35], [0.04, 8.33, 25.01], [2.07, 8.47, 25.2], [0.04, 0.12, 25.91], [-2.19, 4.33, 26.2], [2.02, 7.24, 27.06], [-0.0, 9.45, 50.54], [2.17, 8.33, 49.82], [-2.26, 8.35, 49.86], [-0.07, 3.67, 50.85], [2.01, 6.36, 48.28], [0.02, 4.7, 48.49], [0.02, 10.76, 48.27], [-1.99, 6.38, 48.19], [0.01, 3.51, 46.18], [-2.12, 7.82, 46.09], [2.07, 7.8, 46.1], [-0.06, 9.3, 46.06], [-2.17, 6.39, 43.98], [-0.02, 10.68, 43.94], [-0.02, 4.92, 43.94], [2.14, 6.39, 43.89], [0.03, 9.27, 41.81], [2.09, 7.8, 41.77], [-2.12, 7.8, 41.77], [-0.07, 3.51, 41.73], [2.04, 6.39, 39.64], [-0.02, 4.91, 39.6], [-0.02, 10.69, 39.6], [-2.08, 6.39, 39.56], [0.03, 3.51, 37.47], [-2.13, 7.8, 37.43], [2.09, 7.8, 37.43], [-0.07, 9.27, 37.39], [-2.17, 6.39, 35.31], [-0.02, 10.68, 35.26], [-0.02, 4.92, 35.26], [2.14, 6.39, 35.22], [0.02, 9.28, 33.16], [2.08, 7.79, 33.08], [-2.12, 7.79, 33.08], [-0.06, 3.5, 33.06], [2.02, 6.43, 30.92], [0.04, 4.82, 30.9], [-0.04, 10.72, 30.96], [-2.03, 6.31, 30.94], [0.06, 3.66, 28.67], [-2.17, 8.02, 29.13], [2.14, 8.09, 28.84], [-0.1, 9.38, 28.75]], "relaxed_positions_A": [[2.1, 4.34, 6.75], [-2.11, 7.29, 7.18], [-0.0, 8.71, 7.69], [2.11, 5.64, 8.19], [0.0, 11.36, 8.44], [2.11, 3.82, 9.27], [-2.11, 6.63, 9.94], [0.0, 8.41, 10.68], [-2.11, 8.44, 10.87], [0.0, 11.52, 11.65], [2.11, 4.24, 12.04], [-2.11, 7.24, 12.45], [0.0, 4.36, 13.87], [0.0, 7.12, 14.28], [-2.11, 8.64, 14.67], [0.0, 11.32, 15.46], [2.11, 5.52, 15.63], [0.0, 9.46, 16.34], [0.0, 0.81, 17.14], [-2.11, 8.4, 17.85], [0.0, 2.67, 18.02], [2.11, 5.75, 18.82], [0.0, 10.0, 19.21], [0.0, 7.24, 19.61], [2.11, 4.36, 21.04], [-2.11, 7.12, 21.44], [-0.01, 8.63, 21.84], [2.13, 5.57, 22.63], [-0.01, 11.28, 22.78], [2.07, 3.72, 23.51], [-2.18, 6.69, 24.22], [-0.03, 2.74, 25.1], [-2.03, 8.5, 25.25], [-0.03, 5.68, 25.72], [2.2, 4.46, 26.11], [-1.96, 7.23, 26.74], [-2.11, 4.34, 6.75], [2.11, 7.29, 7.18], [-0.0, 2.94, 7.69], [-2.11, 5.64, 8.19], [0.0, 5.59, 8.44], [-2.11, 3.82, 9.27], [2.11, 6.63, 9.94], [0.0, 2.65, 10.68], [2.11, 8.44, 10.87], [0.0, 5.75, 11.65], [-2.11, 4.24, 12.04], [2.11, 7.24, 12.45], [0.0, 10.12, 13.87], [0.0, 1.35, 14.28], [2.11, 8.64, 14.67], [0.0, 5.56, 15.46], [-2.11, 5.52, 15.63], [0.0, 3.7, 16.34], [0.0, 6.58, 17.14], [2.11, 8.4, 17.85], [0.0, 8.44, 18.02], [-2.11, 5.75, 18.82], [0.0, 4.24, 19.21], [0.0, 1.48, 19.61], [-2.11, 4.36, 21.04], [2.11, 7.12, 21.44], [0.01, 2.88, 21.83], [-2.14, 5.56, 22.61], [0.02, 5.57, 22.84], [-2.06, 3.73, 23.49], [2.18, 6.68, 24.32], [0.03, 8.32, 24.91], [2.06, 8.48, 25.22], [0.04, 0.19, 26.02], [-2.21, 4.37, 26.15], [1.98, 7.28, 26.99], [-0.01, 9.43, 50.54], [2.16, 8.3, 49.82], [-2.26, 8.32, 49.87], [-0.08, 3.65, 50.86], [2.01, 6.34, 48.29], [0.01, 4.67, 48.5], [0.02, 10.73, 48.28], [-1.99, 6.35, 48.2], [0.01, 3.49, 46.19], [-2.12, 7.79, 46.09], [2.07, 7.77, 46.1], [-0.06, 9.28, 46.07], [-2.18, 6.37, 43.99], [-0.02, 10.65, 43.94], [-0.02, 4.9, 43.94], [2.13, 6.37, 43.9], [0.03, 9.25, 41.82], [2.09, 7.77, 41.78], [-2.13, 7.78, 41.78], [-0.07, 3.48, 41.73], [2.04, 6.37, 39.65], [-0.02, 4.89, 39.61], [-0.02, 10.66, 39.61], [-2.08, 6.37, 39.56], [0.03, 3.48, 37.48], [-2.13, 7.77, 37.44], [2.09, 7.78, 37.44], [-0.07, 9.25, 37.4], [-2.18, 6.37, 35.31], [-0.02, 10.65, 35.27], [-0.02, 4.9, 35.27], [2.13, 6.37, 35.23], [0.01, 9.25, 33.17], [2.08, 7.78, 33.09], [-2.13, 7.77, 33.11], [-0.06, 3.48, 33.06], [2.0, 6.41, 30.93], [0.03, 4.8, 30.89], [-0.06, 10.71, 30.99], [-2.04, 6.3, 30.94], [0.05, 3.64, 28.63], [-2.19, 8.03, 29.19], [2.12, 8.09, 28.89], [-0.12, 9.37, 28.75]], "largest_force_eV_per_A": 0.044}, "run_times": ["structure search with the learned potential PET-MAD and D3 (116 atoms): 209 s on 16 vCPUs (AMD EPYC).", "r²SCAN+rVV10 potentials and edges of a bulk crystal in our DFT code, 2 runs (8 to 12 atoms): 6 to 8 s each on 16 vCPUs (AMD EPYC).", "HSE06 band edges of a bulk crystal in our DFT code, 2 runs (8 to 12 atoms): 24 to 31 s each on 16 vCPUs (Intel Xeon).", "r²SCAN+rVV10 relaxation of a slab in our DFT code, 3 runs (44 to 116 atoms): 88 to 787 s each on 16 vCPUs (AMD EPYC, Intel Xeon).", "r²SCAN+rVV10 single point of a slab in our DFT code, 3 runs (44 to 116 atoms): 74 to 440 s each on 16 vCPUs (AMD EPYC, Intel Xeon)."]}